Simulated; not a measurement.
{"material": "P-6m2 InSe(0001) on Cmcm AgCuS(100)", "family": "junctions of semiconductors and insulators", "design": {"substrate": "AgCuS", "film": "InSe P-6m2", "fit": 1}, "method": "One abrupt interface between two stoichiometric slabs in vacuum, at 0 K, with the film strained to the substrate. Indices are on the axes of each space group's standard setting. Each crystal was relaxed beforehand in r²SCAN+rVV10 in VASP. The learned potential PET-MAD ranked its faces and endings, and with D3 chose the arrangement, and but for magnetic metals and some other magnets set the film's thinning and inner displacements and each slab's far face, which DFT holds as they are. r²SCAN+rVV10 in our DFT code (PAW, 480 eV, dipole correction) relaxed up to 6 Å on each side of the interface, and the same atoms of each slab alone, for up to three pairs of endings. The values are those of the pair with the highest work of separation less the cost of its two cuts, which is the potential's less what the bare slabs gain in DFT. Band edges are those of the unstrained bulk crystals in HSE06, plus any spin–orbit shift from r²SCAN in VASP, lined up by the atoms' potentials in each slab's middle, and followed to the interface along any field there.", "check_against_measurements": {"summary": "The valence offsets were compared with published measurements on 103 pairs, whatever face was measured, and the conduction offsets on 40, many of them derived from measured gaps. They were 0.91 and 0.93 eV off (root mean square). Half of the valence offsets were within 0.38 eV, but 19 missed by over 1 eV, and the worst by 3.9 eV. Sorted afterwards, those with a face that is said to be made neutral by a partly filled plane, or with a warning of a field, did no better than predicting no change, and those with a gap of over 6 eV were about 1.2 eV off. The work and the dipole are unchecked. About a fifth of the library was added after this comparison: most of its magnets, ordered alloys and semimetals, every crystal of over 24 atoms, and those with Pr, Nd or a noble gas.", "properties": {"valence offset": {"bar": "missed, with a mean error in a change of 0.92 eV, against a bar of 0.35 and 1.76 for predicting no change", "least_change_taken_as_resolved": "0.95 eV"}, "conduction offset": {"bar": "missed, with a mean error in a change of 0.70 eV, against a bar of 0.35 and 1.42 for predicting no change", "least_change_taken_as_resolved": "0.95 eV"}}}, "warnings": ["Nothing tests how far the two crystals would react in time, or whether this interface could be grown. Other faces, endings or oxygen contents can give very different values."], "caution": "Some of these results are doubtful; see the notes after them.", "substrate": {"formula": "AgCuS", "space_group": "Cmcm", "lattice_lengths_A": [3.934, 6.718, 8.112], "face": "(100)", "cells_in_the_ending": 1, "outer_planes_before_relaxing": "Ag₂Cu₂S₂, Ag₂Cu₂S₂ at 2.0 Å", "on_the_relaxed_bare_face": "each element's outermost atom lies at a depth of 0.0 Å for S, 0.6 Å for Ag and 1.0 Å for Cu", "hse06_gap_eV": 1.13, "r2scan_rvv10_gap_without_spin_orbit_coupling_eV": 0.47, "spin_orbit_coupling_included": true, "bare_ionisation_energy_eV": 5.38, "bare_electron_affinity_eV": 4.25}, "film": {"formula": "InSe", "space_group": "P-6m2", "lattice_lengths_A": [4.026, 4.026, 16.891], "face": "(0001)", "cells_in_the_ending": 1, "outer_planes_before_relaxing": "Se, In at 1.3 Å", "on_the_relaxed_bare_face": "each element's outermost atom lies at a depth of 0.0 Å for Se and 1.3 Å for In", "note": "The lattice lengths are the unstrained crystal's, and the bare levels the strained film's.", "hse06_gap_eV": 1.1, "r2scan_rvv10_gap_without_spin_orbit_coupling_eV": 0.79, "spin_orbit_coupling_included": true, "bare_ionisation_energy_eV": 5.64, "bare_electron_affinity_eV": 4.54}, "fit": "4 cells of InSe(0001) on 1 of AgCuS(100), with [10-10] along [010], in 54.5 Å² and 136 atoms; the film is strained by +0.8% and −3.7% in the plane and +1.1% along its normal", "values": {"valence_offset_eV": -0.44, "conduction_offset_eV": -0.47, "work_of_separation_J_per_m2": 0.27, "shortest_distance_across_A": 3.23, "interface_dipole_eV": -0.19, "alignment": "staggered (type II), with the lower conduction edge in InSe and the higher valence edge in AgCuS"}, "standard_errors": {"valence_offset_eV": 0.2, "conduction_offset_eV": 0.2, "interface_dipole_eV": 0.2}, "definitions": {"valence_offset_eV": "The film's valence edge less the substrate's.", "conduction_offset_eV": "The film's conduction edge less the substrate's.", "work_of_separation_J_per_m2": "The energy to part the interface into two relaxed slabs, with the film still strained.", "shortest_distance_across_A": "The shortest distance between an atom of the substrate and one of the film.", "interface_dipole_eV": "How far joining raises the film's levels against the substrate's, from where a common vacuum level puts them.", "standard_errors": "Rough allowances for tied endings, a field in a slab, charge in r²SCAN's bands or a semimetal's gap on the k-mesh. They aren't statistical, and leave out the method's own error."}, "search": ["the learned potential PET-MAD, with D3's dispersion, relaxed 32 placings, and has a work of separation of 0.28 J/m² for this one", "AgCuS ends, before relaxing and in one cell of its face, in Ag₂Cu₂S₂, Ag₂Cu₂S₂ at 2.0 Å", "InSe ends, before relaxing and in one cell of its face, in Se, In at 1.3 Å"], "other_endings": [], "bonding": "shortest distance across 3.23 Å (Se–Ag, the film's atom first); contacts within 1.17 times their covalent radii and 0.7 Å of both atoms' shortest: none", "structure": {"cell_A": [[6.718, 0.0, 0.0], [0.0, 8.112, 0.0], [0.0, 0.0, 71.68]], "symbols": "Ag Ag Cu Cu S S Ag Ag Cu Cu S S Ag Ag Cu Cu S S Ag Ag Cu Cu S S Ag Ag Cu Cu S S Ag Ag Cu Cu S S Ag Ag Cu Cu S S Ag Ag Cu Cu S S Ag Ag Cu Cu S S Ag Ag Cu Cu S S Ag Ag Cu Cu S S Ag Ag Cu Cu S S Se In In Se Se In In Se Se In In Se Se In In Se Se In In Se Se In In Se Se In In Se Se In In Se Se In In Se Se In In Se Se In In Se Se In In Se Se In In Se Se In In Se Se In In Se Se In In Se", "substrate_atoms": 72, "positions_from_the_learned_potential_A": [[3.38, 4.06, 8.3], [3.35, 8.11, 8.32], [0.24, 6.07, 8.73], [6.48, 2.03, 8.74], [2.16, 6.08, 7.77], [4.56, 2.02, 7.78], [6.67, 4.05, 10.4], [0.05, 8.1, 10.38], [2.53, 6.08, 9.98], [4.18, 2.03, 9.98], [5.28, 6.11, 10.1], [1.44, 2.05, 10.11], [3.36, 4.06, 11.93], [3.37, 8.11, 11.9], [6.36, 6.09, 12.1], [0.34, 2.03, 12.1], [1.97, 6.09, 12.12], [4.74, 2.03, 12.13], [0.0, 4.06, 14.07], [0.0, 0.0, 14.07], [3.08, 6.08, 14.07], [3.64, 2.03, 14.07], [5.36, 6.08, 14.07], [1.36, 2.03, 14.07], [3.36, 4.06, 16.03], [3.36, 0.0, 16.03], [6.44, 6.08, 16.03], [0.28, 2.03, 16.03], [2.0, 6.08, 16.03], [4.72, 2.03, 16.03], [0.0, 4.06, 18.0], [0.0, 0.0, 18.0], [3.08, 6.08, 18.0], [3.64, 2.03, 18.0], [5.36, 6.08, 18.0], [1.36, 2.03, 18.0], [3.36, 4.06, 19.97], [3.36, 0.0, 19.97], [6.44, 6.08, 19.97], [0.28, 2.03, 19.97], [2.0, 6.08, 19.97], [4.72, 2.03, 19.97], [0.0, 4.06, 21.93], [0.0, 0.0, 21.93], [3.08, 6.08, 21.93], [3.64, 2.03, 21.93], [5.36, 6.08, 21.93], [1.36, 2.03, 21.93], [3.36, 4.06, 23.9], [3.36, 0.0, 23.9], [6.44, 6.08, 23.9], [0.28, 2.03, 23.9], [2.0, 6.08, 23.9], [4.72, 2.03, 23.9], [6.67, 3.96, 25.94], [0.04, 8.01, 25.97], [3.03, 6.15, 25.91], [3.68, 2.08, 25.91], [5.32, 6.0, 25.82], [1.4, 1.94, 25.82], [2.43, 3.98, 27.56], [4.28, 8.03, 27.59], [6.16, 5.98, 27.91], [0.55, 1.95, 27.93], [1.88, 6.4, 27.81], [4.85, 2.34, 27.79], [0.13, 3.97, 29.79], [6.61, 8.03, 29.75], [3.57, 5.97, 29.04], [3.16, 1.97, 29.05], [5.45, 5.92, 30.05], [1.29, 1.86, 30.06], [5.67, 1.94, 63.91], [1.23, 1.94, 62.61], [1.22, 1.95, 59.82], [5.67, 1.95, 58.52], [0.05, 3.98, 55.37], [5.69, 1.95, 54.07], [5.69, 1.95, 51.28], [0.05, 3.98, 49.99], [5.67, 1.95, 46.83], [1.22, 1.95, 45.53], [1.22, 1.95, 42.75], [5.67, 1.95, 41.45], [0.05, 3.98, 38.29], [5.69, 1.95, 37.01], [5.69, 1.94, 34.22], [0.05, 3.97, 32.93], [5.67, 6.0, 63.91], [1.23, 6.0, 62.61], [1.22, 6.01, 59.82], [5.67, 6.01, 58.52], [0.05, 8.03, 55.37], [5.69, 6.0, 54.07], [5.69, 6.01, 51.28], [0.05, 8.04, 49.99], [5.67, 6.0, 46.83], [1.22, 6.0, 45.53], [1.22, 6.01, 42.75], [5.67, 6.01, 41.45], [0.05, 8.03, 38.29], [5.68, 6.0, 36.99], [5.66, 6.0, 34.2], [0.04, 8.02, 32.92], [2.31, 3.97, 63.91], [4.59, 3.97, 62.61], [4.58, 3.98, 59.82], [2.31, 3.98, 58.52], [3.41, 6.0, 55.37], [2.33, 3.98, 54.07], [2.33, 3.98, 51.28], [3.41, 6.01, 49.99], [2.31, 3.98, 46.83], [4.58, 3.97, 45.53], [4.58, 3.98, 42.75], [2.31, 3.98, 41.45], [3.41, 6.0, 38.29], [2.33, 3.97, 37.0], [2.34, 3.96, 34.21], [3.38, 6.0, 32.89], [2.31, 8.03, 63.91], [4.59, 8.03, 62.61], [4.58, 8.04, 59.82], [2.31, 8.04, 58.52], [3.41, 1.95, 55.37], [2.33, 8.03, 54.07], [2.33, 8.04, 51.28], [3.41, 1.95, 49.99], [2.31, 8.03, 46.83], [4.58, 8.03, 45.53], [4.58, 8.04, 42.75], [2.31, 8.04, 41.45], [3.41, 1.95, 38.29], [2.33, 8.03, 37.0], [2.33, 8.04, 34.2], [3.43, 1.95, 32.9]], "relaxed_positions_A": [[3.38, 4.06, 8.3], [3.35, 8.11, 8.32], [0.24, 6.07, 8.73], [6.48, 2.03, 8.74], [2.16, 6.08, 7.77], [4.56, 2.02, 7.78], [6.67, 4.05, 10.4], [0.05, 8.1, 10.38], [2.53, 6.08, 9.98], [4.18, 2.03, 9.98], [5.28, 6.11, 10.1], [1.44, 2.05, 10.11], [3.36, 4.06, 11.93], [3.37, 8.11, 11.9], [6.36, 6.09, 12.1], [0.34, 2.03, 12.1], [1.97, 6.09, 12.12], [4.74, 2.03, 12.13], [0.0, 4.06, 14.07], [0.0, 0.0, 14.07], [3.08, 6.08, 14.07], [3.64, 2.03, 14.07], [5.36, 6.08, 14.07], [1.36, 2.03, 14.07], [3.36, 4.06, 16.03], [3.36, 0.0, 16.03], [6.44, 6.08, 16.03], [0.28, 2.03, 16.03], [2.0, 6.08, 16.03], [4.72, 2.03, 16.03], [0.0, 4.06, 18.0], [0.0, 0.0, 18.0], [3.08, 6.08, 18.0], [3.64, 2.03, 18.0], [5.36, 6.08, 18.0], [1.36, 2.03, 18.0], [3.36, 4.06, 19.97], [3.36, 0.0, 19.97], [6.44, 6.08, 19.97], [0.28, 2.03, 19.97], [2.0, 6.08, 19.97], [4.72, 2.03, 19.97], [0.0, 4.06, 21.93], [0.0, 0.0, 21.93], [3.08, 6.08, 21.93], [3.64, 2.03, 21.93], [5.36, 6.08, 21.93], [1.36, 2.03, 21.93], [3.36, 4.06, 23.9], [3.36, 0.0, 23.9], [6.44, 6.08, 23.9], [0.28, 2.03, 23.9], [2.0, 6.08, 23.9], [4.72, 2.03, 23.9], [6.68, 3.96, 25.97], [0.03, 8.02, 25.98], [3.03, 6.14, 25.89], [3.69, 2.08, 25.9], [5.33, 6.0, 25.83], [1.39, 1.94, 25.84], [2.44, 3.97, 27.6], [4.27, 8.03, 27.61], [6.18, 5.99, 27.92], [0.54, 1.94, 27.93], [1.92, 6.42, 27.81], [4.8, 2.36, 27.81], [0.16, 3.97, 29.71], [6.58, 8.03, 29.69], [3.6, 5.98, 29.06], [3.13, 1.94, 29.07], [5.48, 5.9, 30.06], [1.25, 1.85, 30.07], [5.67, 1.94, 63.91], [1.23, 1.94, 62.62], [1.22, 1.95, 59.83], [5.66, 1.95, 58.53], [0.04, 3.97, 55.37], [5.68, 1.94, 54.07], [5.68, 1.95, 51.29], [0.04, 3.98, 49.99], [5.66, 1.94, 46.84], [1.22, 1.94, 45.54], [1.22, 1.95, 42.75], [5.66, 1.95, 41.45], [0.04, 3.97, 38.3], [5.69, 1.94, 37.01], [5.68, 1.94, 34.24], [0.04, 3.97, 32.94], [5.67, 6.0, 63.91], [1.23, 6.0, 62.62], [1.22, 6.0, 59.83], [5.66, 6.0, 58.53], [0.04, 8.03, 55.37], [5.68, 6.0, 54.07], [5.68, 6.01, 51.29], [0.04, 8.03, 49.99], [5.66, 6.0, 46.84], [1.22, 6.0, 45.54], [1.22, 6.0, 42.75], [5.66, 6.0, 41.45], [0.04, 8.03, 38.3], [5.68, 6.0, 37.0], [5.66, 6.0, 34.21], [0.04, 8.03, 32.94], [2.31, 3.97, 63.91], [4.59, 3.97, 62.62], [4.58, 3.98, 59.83], [2.3, 3.98, 58.53], [3.4, 6.0, 55.37], [2.32, 3.97, 54.07], [2.32, 3.98, 51.29], [3.4, 6.01, 49.99], [2.3, 3.97, 46.84], [4.58, 3.97, 45.54], [4.58, 3.98, 42.75], [2.3, 3.98, 41.45], [3.4, 6.0, 38.3], [2.33, 3.97, 37.0], [2.33, 3.96, 34.22], [3.37, 6.0, 32.92], [2.31, 8.02, 63.91], [4.59, 8.03, 62.62], [4.58, 8.03, 59.83], [2.3, 8.03, 58.53], [3.4, 1.94, 55.37], [2.32, 8.03, 54.07], [2.32, 8.03, 51.29], [3.4, 1.95, 49.99], [2.3, 8.03, 46.84], [4.58, 8.03, 45.54], [4.58, 8.03, 42.75], [2.3, 8.03, 41.45], [3.4, 1.94, 38.3], [2.33, 8.03, 37.0], [2.33, 8.04, 34.22], [3.43, 1.95, 32.91]], "largest_force_eV_per_A": 0.035}, "notes_on_the_results": {"warnings": ["In r²SCAN's narrower gaps the two crystals' bands overlap, so charge that passes between them may make the offsets too small."]}, "run_times": ["structure search with the learned potential PET-MAD and D3 (136 atoms): 281 s on 16 vCPUs (AMD EPYC).", "r²SCAN+rVV10 potentials and edges of a bulk crystal in our DFT code, 2 runs (6 to 8 atoms): 7 to 9 s each on 16 vCPUs (AMD EPYC).", "HSE06 band edges of a bulk crystal in our DFT code, 2 runs (6 to 8 atoms): 10 to 13 s each on 16 vCPUs (AMD EPYC).", "r²SCAN+rVV10 relaxation of a slab in our DFT code, 3 runs (64 to 136 atoms): 73 to 612 s each on 16 vCPUs (Intel Xeon).", "r²SCAN+rVV10 single point of a slab in our DFT code, 3 runs (64 to 136 atoms): 99 to 558 s each on 16 vCPUs (Intel Xeon)."]}